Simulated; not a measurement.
{"series": "Competing phases: perovskite ATiO₃ with 1 Na for A and 1 Ta for Ti in 8 formula units, with its cations in a quasi-random order, stress-free", "what_changes": "A", "about": "These values are gathered from the members' own records, and the series may have further members that aren't given here. A pair of members is compared in the methods that have both. The methods disagree on it if two put it in opposite orders, each by more than any stated margin, and it's otherwise too close to tell if one is within that margin. Signs are counted likewise. A percentage is null where the mean size is within the margin. Agreement between methods doesn't show that they're right.", "quantities": [{"quantity": "its energy over the compounds into which it could split, in meV per formula unit", "methods_and_checks": ["DFT in VASP at 0 K, in small ordered cells, from structures that the learned potential PET-MAD proposed. Each functional has its own relaxations, but for HSE06, which is on the r²SCAN+rVV10 structures. For such cells it has no check against measurements. A doped cell is one arrangement in one shape of cell, either of which can decide the sign of a change."], "members": [{"member": "Ba", "r²SCAN+rVV10": 56.0, "PBEsol": 37.6, "LDA": 48.3, "HSE06": 39.7}, {"member": "Ca", "r²SCAN+rVV10": 26.7, "PBEsol": 24.9, "LDA": 28.5, "HSE06": 21.0}, {"member": "Sr", "r²SCAN+rVV10": 42.2, "PBEsol": 29.2, "LDA": 38.8, "HSE06": 31.6}], "agreement": {"margin": 1.5, "all methods": {"on_each_member's_sign": {"agree": 3, "disagree": 0}, "on_each_pair's_order": {"agree": 3, "disagree": 0}}, "PBEsol against r²SCAN+rVV10": {"on_each_member's_sign": {"agree": 3, "disagree": 0}, "on_each_pair's_order": {"agree": 3, "disagree": 0}, "mean_difference": -11.1, "mean_absolute_difference_as_percent_of_the_mean_size": 26.6, "mean_absolute_difference_in_changes_between_members_as_percent_of_their_mean_size": 56.7}, "LDA against r²SCAN+rVV10": {"on_each_member's_sign": {"agree": 3, "disagree": 0}, "on_each_pair's_order": {"agree": 3, "disagree": 0}, "mean_difference": -3.1, "mean_absolute_difference_as_percent_of_the_mean_size": 10.3, "mean_absolute_difference_in_changes_between_members_as_percent_of_their_mean_size": 32.4}, "HSE06 against r²SCAN+rVV10": {"on_each_member's_sign": {"agree": 3, "disagree": 0}, "on_each_pair's_order": {"agree": 3, "disagree": 0}, "mean_difference": -10.9, "mean_absolute_difference_as_percent_of_the_mean_size": 26.1, "mean_absolute_difference_in_changes_between_members_as_percent_of_their_mean_size": 36.2}}}]}